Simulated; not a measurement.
{"formula": "Cs2AgGdBr6", "space_group": "Fm-3m", "property": "Bader charges", "method": {"name": "r²SCAN+rVV10, with Bader's analysis of the density", "program": "our DFT code", "known_error": "In our tests on over 100 crystals, our DFT code's and VASP's mean charges of an element differed by 0.01 e in the median, and by about 0.3 e at most, in perchlorates, where our DFT code's match a calculation with all the electrons."}, "notes": ["A Bader charge is not an oxidation state: in a salt it's usually smaller, and in an alloy it also counts how the atoms share the space.", "Our own script averages the atoms' charges, and gives any maximum of the density on a bond between two like atoms of a non-metal or metalloid to those atoms.", "The remaining notes are on the crystal's structure and ground state.", "The gap of a halide in r²SCAN+rVV10 is typically 25 to 35% too narrow, by our tests.", "r²SCAN+rVV10 can choose the wrong magnetic order, or give one to a crystal that really has none."], "caution": "The crystal's structure or ground state is in some doubt; see the notes after the results.", "values": {"mean_charges_e": {"Cs": 0.87, "Ag": 0.56, "Gd": 1.97, "Br": -0.71}, "mean_basin_volumes_Å3": {"Cs": 40.7, "Ag": 19.1, "Gd": 16.7, "Br": 39.0}}, "structure": {"cell": {"a": 11.203}, "sites": [["Cs", "8c", 0.25, 0.25, 0.25], ["Ag", "4a", 0, 0, 0], ["Gd", "4b", 0.5, 0.5, 0.5], ["Br", "24e", 0.2505, 0, 0]], "relaxed_in": "r²SCAN+rVV10", "starting_structure": "a guess, made by putting other elements into another crystal's structure, and relaxing or resizing it with learned potentials"}, "ground_state": {"method": "r²SCAN+rVV10", "program": "our DFT code", "energy_above_hull_meV_per_atom": 0, "magnetic_order": "ferromagnetic", "kind_of_order_is_decided_in_this_method": false}, "notes_on_the_results": {"notes": ["The remaining notes are on the crystal's structure and ground state.", "The magnetic order is undecided, since the lowest states are too close to rank with confidence. The spins lie 7.9 Å or more apart and hardly couple, so they would be paramagnetic at all but the lowest temperatures."]}, "run_times": {"this_property": ["Our DFT code, r²SCAN+rVV10 single point with Bader charges (10 atoms, 128 k-points, spin-polarised): 48 s on 4 vCPUs (AMD EPYC)."]}}